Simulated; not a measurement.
{"formula": "Bi6AtO12", "space_group": "R-3", "property": "Bader charges", "method": {"name": "r²SCAN+rVV10, with Bader's analysis of the density", "program": "our DFT code", "known_error": "In our tests on over 100 crystals, our DFT code's and VASP's mean charges of an element differed by 0.01 e in the median, and by about 0.3 e at most, in perchlorates, where our DFT code's match a calculation with all the electrons."}, "notes": ["Sites are numbered by element in the order of the structure's list, and are given only where an element's atoms differ by 0.05 e or more.", "A Bader charge is not an oxidation state: in a salt it's usually smaller, and in an alloy it also counts how the atoms share the space.", "Our own script averages the atoms' charges, and gives any maximum of the density on a bond between two like atoms of a non-metal or metalloid to those atoms.", "The values leave out spin–orbit coupling.", "The remaining notes are on the crystal's structure and ground state.", "Nearly all the compounds of At from which the hull is built are copies of like elements' compounds, so a missing competing phase is likelier than usual.", "Spin–orbit coupling, left out unless a result names it, is strong in At. In our r²SCAN tests it raised four astatides' formation energies by 0.2 eV per At atom, lowered KAtF₄'s by as much, and narrowed the astatides' gaps by up to 0.9 eV.", "r²SCAN+rVV10 can choose the wrong magnetic order, or give one to a crystal that really has none."], "caution": "The crystal's structure or ground state is in some doubt; see the notes after the results.", "structure": {"cell": {"a": 10.498, "c": 9.5}, "sites": [["Bi", "18f", 0.0442, 0.2385, 0.6524], ["At", "3a", 0, 0, 0], ["O", "18f", 0.0372, 0.2002, 0.3895], ["O", "18f", 0.0407, 0.1829, 0.8787]], "relaxed_in": "r²SCAN+rVV10", "starting_structure": "a guess, made by putting other elements into another crystal's structure, with its cell estimated from like compounds, by learned potentials and a fit to DFT's volumes"}, "values": {"mean_charges_e": {"Bi": 1.96, "At": 2.98, "O": -1.23}, "charges_of_unlike_sites_e": {"O1": -1.26, "O2": -1.2}, "mean_basin_volumes_Å3": {"Bi": 18.8, "At": 13.3, "O": 14.7}}, "ground_state": {"method": "r²SCAN+rVV10", "program": "our DFT code", "energy_above_hull_meV_per_atom": 42, "magnetic_order": "ferromagnetic", "kind_of_order_is_decided_in_this_method": false}, "notes_on_the_results": {"notes": ["The remaining notes are on the crystal's structure and ground state.", "The magnetic order is undecided, since a rougher run with opposed spins, which are slight within the atomic spheres, ended near or below parallel spins and wasn't followed up.", "In r²SCAN+rVV10, a gap as narrow as this crystal's is often half the real one, or less."]}, "run_times": {"this_property": ["Our DFT code, r²SCAN+rVV10 single point with Bader charges (19 atoms, 144 k-points, spin-polarised): 53 s on 16 vCPUs (Intel Xeon)."]}}